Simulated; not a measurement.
{"material": "P6/mmm NbAu₂(11-20) on F-43m GaN(110)", "family": "metals on semiconductors and insulators", "design": {"substrate": "GaN F-43m", "film": "NbAu2", "fit": 1}, "method": "One abrupt interface between two stoichiometric slabs in vacuum, at 0 K, with the film strained to the substrate. Indices are on the axes of each space group's standard setting. Each crystal was relaxed beforehand in r²SCAN+rVV10 in VASP. The learned potential PET-MAD ranked its faces and endings, and with D3 chose the arrangement, and but for magnetic metals and some other magnets set the film's thinning and inner displacements and each slab's far face, which DFT holds as they are. r²SCAN+rVV10 in our DFT code (PAW, 480 eV, dipole correction) relaxed up to 6 Å on each side of the interface, and the same atoms of each slab alone, for up to three pairs of endings. The values are those of the pair with the highest work of separation less the cost of its two cuts, which is the potential's less what the bare slabs gain in DFT. Band edges are those of the unstrained bulk crystals in HSE06, plus any spin–orbit shift from r²SCAN in VASP, lined up by the atoms' potentials in each slab's middle, and followed to the interface along any field there.", "check_against_measurements": {"summary": "The barriers were compared with published measurements on 249 pairs, whatever face was measured and with a pair's two barriers related by its measured gap, and were 0.45 eV off for electrons and 0.53 for holes (root mean square), with the largest misses on wide gaps. Their differences between two substrates under one metal beat predicting none, though for electrons only narrowly without the gaps of over 5 eV, but those between two metals on one substrate didn't: they were 0.44 eV off against 0.38, though 70% of those measured at 0.2 eV or more had the right sign. The works were compared with those of 62 pairs, mostly from liquid drops on ceramics or glass and then raised by 28% (the median by which the solid metals' calculated surface energies exceed their liquids' measured surface tensions), and were 0.76 J/m² too high on average, most of all on nitrides, SiC and diamond, and their differences were worse than predicting none (1.04 against 0.54 J/m²). The dipole is unchecked. Where two metals' barriers were calculated to differ by 0.65 eV or more, the measured difference was typically a third of that, so a ranking of metals is the calculation's, and may not hold in real contacts. The 25 electron barriers that were calculated at 0.6 eV or less, with 1.5 eV or more for holes, were 0.5 eV too low on average. About a fifth of the library was added after this comparison: most of its magnets, ordered alloys and semimetals, every crystal of over 24 atoms, and those with Pr, Nd or a noble gas. Eleven electron barriers with those metals, seven of them Cr's, were then 0.77 eV off, or 0.43 without Cr on BN, which was 2.2 eV too low. Three more were stopped unfinished.", "properties": {"electron barrier": {"bar": "missed, with an error in a change of substrate of 0.63 eV, against a bar of 0.40 and 1.31 for predicting no change", "least_change_taken_as_resolved": "0.65 eV"}, "hole barrier": {"bar": "missed, with an error in a change of substrate of 0.80 eV, against a bar of 0.40 and 1.71 for predicting no change", "least_change_taken_as_resolved": "0.8 eV"}}, "failed": {"a barrier's change between two metals on one substrate": "an error of 0.44 eV, against a bar of 0.40 and 0.38 for predicting no change", "work of separation": "an error in a change of 1.04 J/m², against a bar of 0.45 and 0.54 for predicting no change"}}, "known_limit": "Against measurements of liquid metals on crystals with a gap, this method's works of separation did worse than predicting no change. They are those of ideal, clean faces, and can be many times the measured ones, above all on diamond, SiC and nitrides. Our DFT code often warns that a k-mesh, which is shifted off Γ, lacks the crystal's symmetry. For 107 bulk crystals with that warning, the HSE06 gaps were within 0.1 eV of VASP's. Its effect on the slabs is untested.", "warnings": ["Nothing tests how far the two crystals would react in time, or whether this interface could be grown. Other faces, endings or oxygen contents can give very different values."], "substrate": {"formula": "GaN", "space_group": "F-43m", "lattice_lengths_A": [4.497, 4.497, 4.497], "face": "(110)", "cells_in_the_ending": 1, "outer_planes_before_relaxing": "GaN, GaN at 1.6 Å", "on_the_relaxed_bare_face": "each element's outermost atom lies at a depth of 0.0 Å for N and 0.2 Å for Ga", "hse06_gap_eV": 3.0, "r2scan_rvv10_gap_without_spin_orbit_coupling_eV": 2.14, "spin_orbit_coupling_included": true, "bare_ionisation_energy_eV": 6.66, "bare_electron_affinity_eV": 3.66}, "film": {"formula": "NbAu2", "space_group": "P6/mmm", "lattice_lengths_A": [4.65, 4.65, 2.733], "face": "(11-20)", "cells_in_the_ending": 1, "outer_planes_before_relaxing": "NbAu₂, NbAu₂ at 2.3 Å", "on_the_relaxed_bare_face": "each element's outermost atom lies at a depth of 0.0 Å for Au and 0.4 Å for Nb", "note": "The lattice lengths are the unstrained crystal's, and the bare levels the strained film's.", "bare_work_function_eV": 5.28}, "fit": "2 cells of NbAu₂(11-20) on 3 of GaN(110), with [0001] along [1-1-2], in 42.9 Å² and 102 atoms; the film is strained by +0.7% and −3.3% in the plane and +1.6% along its normal", "values": {"electron_barrier_eV": 1.15, "hole_barrier_eV": 1.85, "work_of_separation_J_per_m2": 2.38, "shortest_distance_across_A": 1.95, "interface_dipole_eV": 0.47}, "standard_errors": {}, "definitions": {"electron_barrier_eV": "The substrate's conduction edge less the Fermi level.", "hole_barrier_eV": "The Fermi level less the substrate's valence edge.", "work_of_separation_J_per_m2": "The energy to part the interface into two relaxed slabs, with the film still strained.", "shortest_distance_across_A": "The shortest distance between an atom of the substrate and one of the film.", "interface_dipole_eV": "How far joining raises the film's levels against the substrate's, from where a common vacuum level puts them."}, "search": ["the learned potential PET-MAD, with D3's dispersion, relaxed 32 placings, and has a work of separation of 2.32 J/m² for this one", "GaN ends, before relaxing and in one cell of its face, in GaN, GaN at 1.6 Å", "NbAu₂ ends, before relaxing and in one cell of its face, in NbAu₂, NbAu₂ at 2.3 Å"], "other_endings": [], "bonding": "shortest distance across 1.95 Å (Nb–N, the film's atom first); contacts within 1.17 times their covalent radii and 0.7 Å of both atoms' shortest: Nb–N 2.3 per nm² at 1.95 Å, Au–N 4.7 per nm² at 2.25–2.26 Å, Au–Ga 7.0 per nm² at 2.51–2.84 Å, Nb–Ga 2.3 per nm² at 2.67 Å", "structure": {"cell_A": [[3.18, 4.497, 0.0], [-6.359, 4.497, 0.0], [0.0, 0.0, 43.2]], "symbols": "Ga N Ga N Ga N Ga N Ga N Ga N Ga N Ga N Ga N Ga N Ga N Ga N Ga N Ga N Ga N Ga N Ga N Ga N Ga N Ga N Ga N Ga N Ga N Ga N Ga N Ga N Ga N Ga N Ga N Ga N Ga N Ga N Ga N Ga N Ga N Ga N Nb Au Au Nb Au Au Nb Au Au Nb Au Au Nb Au Au Nb Au Au Nb Au Au Nb Au Au Nb Au Au Nb Au Au", "substrate_atoms": 72, "positions_from_the_learned_potential_A": [[-1.59, 6.96, 7.17], [-3.18, 3.36, 6.94], [-3.18, 4.51, 8.5], [-1.59, 5.61, 8.54], [-1.59, 6.75, 10.15], [-3.18, 7.88, 10.12], [-3.18, 4.5, 11.71], [-1.59, 5.62, 11.71], [-1.59, 6.74, 13.3], [-3.18, 7.87, 13.3], [-0.0, 4.5, 14.89], [-1.59, 5.62, 14.89], [-1.59, 6.74, 16.48], [-3.18, 3.37, 16.48], [-3.18, 4.5, 18.07], [-1.59, 5.62, 18.07], [-1.59, 6.74, 19.65], [-3.18, 7.87, 19.66], [-3.19, 4.49, 21.23], [-1.6, 5.61, 21.24], [-1.61, 6.73, 22.85], [-3.17, 7.87, 22.83], [-3.17, 4.43, 24.36], [-1.61, 5.52, 24.34], [1.59, 2.47, 7.17], [-3.18, 7.86, 6.94], [0.0, 0.02, 8.5], [-4.77, 5.61, 8.54], [1.59, 2.26, 10.15], [0.0, 3.38, 10.12], [0.0, 0.0, 11.71], [-4.77, 5.62, 11.71], [1.59, 2.25, 13.3], [0.0, 3.37, 13.3], [-3.18, 4.5, 14.89], [-4.77, 5.62, 14.89], [1.59, 2.25, 16.48], [-3.18, 7.87, 16.48], [0.0, 0.0, 18.07], [-4.77, 5.62, 18.07], [1.59, 2.25, 19.65], [0.0, 3.37, 19.65], [-0.0, 0.01, 21.24], [-4.77, 5.62, 21.25], [1.59, 2.28, 22.8], [0.01, 3.36, 22.8], [3.12, 4.41, 24.47], [-4.77, 5.67, 24.39], [-1.59, 2.47, 7.17], [0.0, 3.36, 6.94], [0.0, 4.51, 8.5], [1.59, 5.61, 8.54], [-1.59, 2.26, 10.15], [-3.18, 3.38, 10.12], [-0.0, 4.5, 11.71], [-1.59, 1.12, 11.71], [-1.59, 2.25, 13.3], [-3.18, 3.37, 13.3], [3.18, 4.5, 14.89], [1.59, 5.62, 14.89], [-1.59, 2.25, 16.48], [-0.0, 3.37, 16.48], [-0.0, 4.5, 18.07], [-1.59, 1.12, 18.07], [-1.59, 2.25, 19.65], [-3.18, 3.37, 19.66], [0.0, 4.51, 21.22], [-1.59, 1.13, 21.23], [-1.58, 2.26, 22.82], [-3.21, 3.34, 22.81], [0.03, 4.56, 24.32], [-1.56, 1.12, 24.33], [-4.73, 5.75, 35.88], [0.39, 3.82, 36.26], [-1.89, 5.44, 36.26], [-1.55, 3.49, 33.83], [-2.84, 6.1, 33.74], [1.34, 3.15, 33.75], [-4.73, 5.74, 31.4], [0.33, 3.86, 31.4], [-1.83, 5.39, 31.4], [-1.56, 3.5, 28.98], [-2.86, 6.05, 29.05], [1.36, 3.14, 29.1], [-4.79, 5.74, 26.33], [0.39, 3.75, 26.67], [-1.74, 5.52, 26.65], [-3.14, 7.99, 35.88], [-1.2, 1.57, 36.26], [-3.48, 3.19, 36.26], [0.04, 5.74, 33.83], [-4.43, 3.85, 33.74], [-0.25, 0.9, 33.75], [-3.14, 7.99, 31.4], [-1.26, 1.61, 31.4], [-3.42, 3.14, 31.4], [0.03, 5.76, 29.03], [-4.5, 3.86, 29.12], [-0.29, 0.94, 28.99], [-3.14, 7.99, 27.0], [-1.36, 1.65, 26.56], [-3.46, 3.34, 26.66]], "relaxed_positions_A": [[-1.59, 6.96, 7.17], [-3.18, 3.36, 6.94], [-3.18, 4.51, 8.5], [-1.59, 5.61, 8.54], [-1.59, 6.75, 10.15], [-3.18, 7.88, 10.12], [-3.18, 4.5, 11.71], [-1.59, 5.62, 11.71], [-1.59, 6.74, 13.3], [-3.18, 7.87, 13.3], [0.0, 4.5, 14.89], [-1.59, 5.62, 14.89], [-1.59, 6.74, 16.48], [-3.18, 3.37, 16.48], [-3.18, 4.5, 18.07], [-1.59, 5.62, 18.07], [-1.59, 6.74, 19.66], [-3.18, 7.87, 19.66], [-3.19, 4.49, 21.24], [-1.6, 5.6, 21.24], [-1.61, 6.71, 22.85], [-3.17, 7.86, 22.82], [-3.19, 4.41, 24.38], [-1.62, 5.49, 24.32], [1.59, 2.47, 7.17], [-3.18, 7.86, 6.94], [0.0, 0.02, 8.5], [-4.77, 5.61, 8.54], [1.59, 2.26, 10.15], [0.0, 3.38, 10.12], [0.0, 0.0, 11.71], [-4.77, 5.62, 11.71], [1.59, 2.25, 13.3], [0.0, 3.37, 13.3], [-3.18, 4.5, 14.89], [-4.77, 5.62, 14.89], [1.59, 2.25, 16.48], [-3.18, 7.87, 16.48], [0.0, 0.0, 18.07], [-4.77, 5.62, 18.07], [1.59, 2.25, 19.66], [0.0, 3.37, 19.66], [0.0, 0.01, 21.25], [-4.76, 5.62, 21.25], [1.6, 2.27, 22.81], [0.01, 3.36, 22.81], [3.13, 4.4, 24.46], [-4.77, 5.68, 24.4], [-1.59, 2.47, 7.17], [0.0, 3.36, 6.94], [0.0, 4.51, 8.5], [1.59, 5.61, 8.54], [-1.59, 2.26, 10.15], [-3.18, 3.38, 10.12], [0.0, 4.5, 11.71], [-1.59, 1.12, 11.71], [-1.59, 2.25, 13.3], [-3.18, 3.37, 13.3], [3.18, 4.5, 14.89], [1.59, 5.62, 14.89], [-1.59, 2.25, 16.48], [0.0, 3.37, 16.48], [0.0, 4.5, 18.07], [-1.59, 1.12, 18.07], [-1.59, 2.25, 19.66], [-3.18, 3.36, 19.66], [0.0, 4.51, 21.23], [-1.59, 1.13, 21.24], [-1.57, 2.26, 22.84], [-3.21, 3.33, 22.81], [0.03, 4.54, 24.36], [-1.56, 1.1, 24.34], [-4.72, 5.78, 35.88], [0.39, 3.85, 36.26], [-1.89, 5.47, 36.26], [-1.55, 3.52, 33.84], [-2.84, 6.13, 33.75], [1.34, 3.18, 33.75], [-4.72, 5.77, 31.4], [0.33, 3.89, 31.4], [-1.82, 5.42, 31.4], [-1.56, 3.51, 28.98], [-2.83, 6.07, 29.01], [1.37, 3.13, 29.12], [-4.8, 5.76, 26.35], [0.34, 3.81, 26.74], [-1.79, 5.58, 26.56], [-3.13, 8.02, 35.88], [-1.2, 1.6, 36.26], [-3.48, 3.22, 36.26], [0.04, 5.77, 33.84], [-4.43, 3.88, 33.75], [-0.25, 0.93, 33.75], [-3.14, 8.02, 31.4], [-1.26, 1.64, 31.4], [-3.41, 3.17, 31.4], [0.04, 5.81, 29.01], [-4.5, 3.9, 29.12], [-0.29, 0.97, 28.98], [-3.14, 8.03, 26.99], [-1.34, 1.64, 26.52], [-3.44, 3.35, 26.69]], "largest_force_eV_per_A": 0.039}, "run_times": ["structure search with the learned potential PET-MAD and D3 (102 atoms): 135 s on 16 vCPUs (Intel Xeon).", "r²SCAN+rVV10 potentials and edges of a bulk crystal in our DFT code (2 atoms): 6 s on 16 vCPUs (AMD EPYC).", "HSE06 band edges of a bulk crystal in our DFT code (2 atoms): 4 s on 16 vCPUs (AMD EPYC).", "r²SCAN+rVV10 relaxation of a slab in our DFT code, 3 runs (30 to 102 atoms): 51 to 307 s each on 16 vCPUs (Intel Xeon).", "r²SCAN+rVV10 single point of a slab in our DFT code, 3 runs (30 to 102 atoms): 32 to 276 s each on 16 vCPUs (AMD EPYC, Intel Xeon)."]}